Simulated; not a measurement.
{"formula": "FeNiPt4", "space_group": "Cmmm", "property": "magnetocrystalline anisotropy and orbital moments", "method": {"name": "r²SCAN with spin–orbit coupling, in the projected form, by second variation, summed by tetrahedra", "program": "dft", "known_error": "On 20 ferromagnetic metals in our tests, given their measured structures and orders, it had the measured easy direction for 16 and the anisotropy constant within a factor of two for 10, but another order can reverse its sign. r²SCAN has no unique form for spins that can tilt. On 60 random magnets with small cells, in the DFT code but with smearing, older PAW data and coarser k-meshes, the spin–orbit part in its multicollinear form, which we trust less, differed from the projected form's by a median of 21%, and had the other sign for 6. In the projected form, second variation came within 10% of self-consistent runs for 56 of the 58 of those that had both."}, "notes": ["The anisotropy field is 2K/M, the magnetic hardness is √(K/μ₀M²), and the bound on the energy product is for a coercivity as large as that field.", "With so heavy an element, second variation can be a third off a self-consistent result.", "The anisotropy is for 0 K, and includes the dipolar energy. We haven't tested the orbital moments against measurements.", "An element's sites are numbered as they come in the structure.", "The remaining notes are on the crystal's structure and ground state.", "r²SCAN can give a metal moments that are too large, or that the real one lacks, and can choose the wrong order."], "values": {"anisotropy_constant_MJ_per_m3": 1.09, "anisotropy_energy_meV_per_magnetic_atom": 0.29, "easy_axis": "a", "hard_axis": "b", "direction_is_clear_of_the_k_point_error": true, "anisotropy_field_T": 3.5, "magnetic_hardness_parameter": 1.48, "bound_on_the_energy_product_kJ_per_m3": 125, "spin_magnetisation_T": 0.79, "orbital_moments_μB": {"spins along a": {"Fe": 0.061, "Ni": -0.003, "Pt1": 0.089, "Pt2": 0.083}, "spins along c": {"Fe": 0.063, "Ni": -0.003, "Pt1": 0.077, "Pt2": 0.087}}}, "structure": {"cell": {"a": 3.874, "b": 11.269, "c": 3.879}, "sites": [["Fe", "2a", 0, 0, 0], ["Ni", "2c", 0.5, 0, 0.5], ["Pt", "4i", 0, 0.3448, 0], ["Pt", "4j", 0, 0.1581, 0.5]], "relaxed_in": "r²SCAN", "starting_structure": "a guess, made by putting other elements into another crystal's structure, and relaxing or resizing it with learned potentials"}, "ground_state": {"method": "r²SCAN", "program": "dft", "energy_above_hull_meV_per_atom": 0, "magnetic_order": "ferromagnetic"}, "notes_on_the_results": {"notes": ["Spin–orbit coupling is added to the collinear state by second variation. In r²SCAN the spin moments within atomic spheres are Fe 3.47, Ni 1.05, Pt1 0.35, Pt2 0.37 μB. The magnetic atoms are taken to be those of Fe and Ni.", "The easiest direction is a. Spins along c cost 0.288 meV per magnetic atom more, and along b, the hardest, 1.908. The barrier between the first two is K = 1.09 MJ/m³, to within about 0.20 from the k-points and how they are summed.", "In meV per magnetic atom, the energy along c less that along a is made of +0.283 from spin–orbit coupling in second variation with smearing, +0.005 from removing the smearing and +0.000 from the dipolar fields between the atoms (without a sample's shape). Half the change in each element's spin–orbit energy is Fe −0.029, Ni −0.075, Pt +0.470. That splits what two elements cause together equally between them, and would add up to the first part if second order were exact.", "Orbital moments are means over a site's atoms, projected on orthogonalised (Löwdin) atomic orbitals, in second variation, and positive where parallel to the atom's spin.", "The dipolar part is summed over the spin density of the run without spin–orbit coupling. It leaves out each atom's field on itself, taking an atom to be all the points that lie nearest to it.", "In its projected form, r²SCAN sees the spin density only along the direction that is being tested, so a tilt of the spins away from that direction has no exchange field.", "The finest k-mesh has 15,552 points. The directions' energies are summed on it by tetrahedra, which have no smearing but converge more slowly with the k-mesh. The density, the spin and orbital moments and the elements' shares have a Gaussian smearing of 0.1 eV. The PAW data and the cutoff, of 627 eV, are the defaults of the DFT code."]}, "run_times": {"this_property": ["r²SCAN single point (6 atoms, 576 k-points, spin-polarised): 63 s on 4 vCPUs (Intel Xeon).", "NumPy and SciPy, dipolar sum over the spin density: 6 s on 4 vCPUs (Intel Xeon).", "r²SCAN single point with force-theorem magnetic anisotropy, continued from the converged state, 2 runs (6 atoms, 576 k-points, spin-polarised): 8.4 min (4,608-point k-mesh for the non-self-consistent bands) and 20 min (15,552-point k-mesh for the non-self-consistent bands) on 4 vCPUs (Intel Xeon).", "Together these used 2.0 vCPU-hours."]}}